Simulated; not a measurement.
{"material": "Fm-3m CrN(100) on F-43m GaAs(110)", "family": "junctions of semiconductors and insulators", "design": {"substrate": "GaAs", "film": "CrN", "fit": 1}, "method": "One abrupt interface between two stoichiometric slabs in vacuum, at 0 K, with the film strained to the substrate. Indices are on the axes of each space group's standard setting. Each crystal was relaxed beforehand in r²SCAN+rVV10 in VASP. The learned potential PET-MAD ranked its faces and endings, and with D3 chose the arrangement, and but for magnetic metals and some other magnets set the film's thinning and inner displacements and each slab's far face, which DFT holds as they are. r²SCAN+rVV10 in our DFT code (PAW, 480 eV, dipole correction) relaxed up to 6 Å on each side of the interface, and the same atoms of each slab alone, for up to three pairs of endings. The values are those of the pair with the highest work of separation less the cost of its two cuts, which is the potential's less what the bare slabs gain in DFT. Band edges are those of the unstrained bulk crystals in HSE06, plus any spin–orbit shift from r²SCAN in VASP, lined up by the atoms' potentials in each slab's middle, and followed to the interface along any field there.", "check_against_measurements": {"summary": "The valence offsets were compared with published measurements on 103 pairs, whatever face was measured, and the conduction offsets on 40, many of them derived from measured gaps. They were 0.91 and 0.93 eV off (root mean square). Half of the valence offsets were within 0.38 eV, but 19 missed by over 1 eV, and the worst by 3.9 eV. Sorted afterwards, those with a face that is said to be made neutral by a partly filled plane, or with a warning of a field, did no better than predicting no change, and those with a gap of over 6 eV were about 1.2 eV off. The work and the dipole are unchecked. About a fifth of the library was added after this comparison: most of its magnets, ordered alloys and semimetals, every crystal of over 24 atoms, and those with Pr, Nd or a noble gas.", "properties": {"valence offset": {"bar": "missed, with a mean error in a change of 0.92 eV, against a bar of 0.35 and 1.76 for predicting no change", "least_change_taken_as_resolved": "0.95 eV"}, "conduction offset": {"bar": "missed, with a mean error in a change of 0.70 eV, against a bar of 0.35 and 1.42 for predicting no change", "least_change_taken_as_resolved": "0.95 eV"}}}, "known_limit": "Our DFT code often warns that a k-mesh, which is shifted off Γ, lacks the crystal's symmetry. For 107 bulk crystals with that warning, the HSE06 gaps were within 0.1 eV of VASP's. Its effect on the slabs is untested.", "warnings": ["Real CrN has another antiferromagnetic order than this one.", "HSE06 can miss a magnet's gap by over 1 eV. It makes those of iron(III)'s and chromium(III)'s oxides too wide, and those of manganese(II)'s compounds too narrow.", "Nothing tests how far the two crystals would react in time, or whether this interface could be grown. Other faces, endings or oxygen contents can give very different values."], "caution": "Some of these results are doubtful; see the notes after them.", "substrate": {"formula": "GaAs", "space_group": "F-43m", "lattice_lengths_A": [5.65, 5.65, 5.65], "face": "(110)", "cells_in_the_ending": 1, "outer_planes_before_relaxing": "GaAs, GaAs at 2.0 Å", "on_the_relaxed_bare_face": "each element's outermost atom lies at a depth of 0.0 Å for As and 0.7 Å for Ga", "hse06_gap_eV": 1.31, "r2scan_rvv10_gap_without_spin_orbit_coupling_eV": 1.02, "spin_orbit_coupling_included": true, "bare_ionisation_energy_eV": 5.17, "bare_electron_affinity_eV": 3.87}, "film": {"formula": "CrN", "space_group": "Fm-3m", "lattice_lengths_A": [4.15, 4.15, 4.15], "face": "(100)", "cells_in_the_ending": 1, "outer_planes_before_relaxing": "Cr₂N₂, Cr₂N₂ at 2.1 Å", "on_the_relaxed_bare_face": "each element's outermost atom lies at a depth of 0.0 Å for N and 0.1 Å for Cr", "space_group_note": "The group is that without the spins. The cell was relaxed in a magnetic order of lower symmetry.", "note": "The lattice lengths are the unstrained crystal's, and the bare levels the strained film's.", "hse06_gap_eV": 1.62, "r2scan_rvv10_gap_without_spin_orbit_coupling_eV": 0.29, "spin_orbit_coupling_included": false, "bare_ionisation_energy_eV": 4.88, "bare_electron_affinity_eV": 3.27}, "fit": "4 cells of CrN(100) on 3 of GaAs(110), with [01-1] along [001], in 67.7 Å² and 248 atoms; the film is strained by +0.4% and −2.0% in the plane and +0.9% along its normal", "values": {"valence_offset_eV": -0.36, "conduction_offset_eV": -0.05, "work_of_separation_J_per_m2": 0.73, "shortest_distance_across_A": 2.57, "interface_dipole_eV": -0.65, "alignment": "between types I and II, as the two conduction edges are nearly level"}, "standard_errors": {}, "definitions": {"valence_offset_eV": "The film's valence edge less the substrate's.", "conduction_offset_eV": "The film's conduction edge less the substrate's.", "work_of_separation_J_per_m2": "The energy to part the interface into two relaxed slabs, with the film still strained.", "shortest_distance_across_A": "The shortest distance between an atom of the substrate and one of the film.", "interface_dipole_eV": "How far joining raises the film's levels against the substrate's, from where a common vacuum level puts them."}, "search": ["the learned potential PET-MAD, with D3's dispersion, relaxed 32 placings, and has a work of separation of 0.40 J/m² for this one", "GaAs ends, before relaxing and in one cell of its face, in GaAs, GaAs at 2.0 Å", "CrN ends, before relaxing and in one cell of its face, in Cr₂N₂, Cr₂N₂ at 2.1 Å", "the potential has no spin, and was given Al in place of Cr", "in the search, magnetic CrN kept its bulk's structure throughout"], "other_endings": [], "bonding": "shortest distance across 2.57 Å (Cr–As, the film's atom first); contacts within 1.17 times their covalent radii and 0.7 Å of both atoms' shortest: Cr–As 4.4 per nm² at 2.57–2.66 Å, Cr–Ga 1.5 per nm² at 2.62 Å", "magnetism": ["bulk CrN is antiferromagnetic, with 2.8 µB on Cr, which came lowest from 3 collinear starts in VASP's r²SCAN before it was relaxed, by 23 meV for each magnetic atom; longer and non-collinear orders weren't tried, and the real crystal's may differ", "in our DFT code's spheres, which differ from VASP's, its magnetic atoms nearest the interface have 2.2 to 2.4 µB on Cr, against 2.3 µB on Cr at the bare face; inside the slab they have 2.3 to 2.4 µB on Cr", "CrN's cells are counted as magnetic ones, and its slab's moments needn't cancel", "with spins started as in the bulk, the joined cell has 0.0 µB, and its parts 0.0"], "moments_of_the_structures_atoms_bohr_magnetons": [-0.0, -0.0, -0.0, -0.0, -0.0, -0.0, -0.0, -0.0, -0.0, -0.0, -0.0, -0.0, -0.0, -0.0, -0.0, -0.0, -0.0, -0.0, -0.0, -0.0, -0.0, -0.01, -0.04, -0.03, -0.0, -0.0, -0.0, -0.0, -0.0, -0.0, -0.0, -0.0, -0.0, -0.0, 0.0, -0.0, -0.0, -0.0, 0.0, -0.0, -0.0, -0.0, 0.0, -0.0, -0.0, -0.0, 0.0, -0.02, -0.0, -0.0, -0.0, -0.0, -0.0, -0.0, -0.0, -0.0, -0.0, -0.0, 0.0, -0.0, -0.0, -0.0, 0.0, -0.0, -0.0, -0.0, 0.0, -0.0, -0.0, -0.0, 0.0, -0.03, 2.39, -0.01, -2.39, 0.01, 2.33, 0.04, -2.33, -0.04, 2.34, -0.0, -2.35, 0.0, 2.34, -0.0, -2.34, 0.0, 2.34, 0.0, -2.34, -0.0, 2.34, 0.0, -2.34, -0.0, 2.34, 0.0, -2.34, 0.0, 2.34, 0.0, -2.34, -0.0, 2.34, 0.01, -2.33, -0.0, 2.29, 0.0, -2.28, 0.03, 2.34, 0.02, -2.24, 0.0, 2.39, -0.01, -2.39, 0.01, 2.33, 0.04, -2.33, -0.04, 2.34, -0.0, -2.34, 0.0, 2.34, -0.0, -2.34, 0.0, 2.34, 0.0, -2.34, -0.0, 2.34, 0.0, -2.34, -0.0, 2.34, 0.0, -2.34, 0.0, 2.34, 0.0, -2.34, -0.0, 2.33, 0.01, -2.33, -0.0, 2.29, 0.0, -2.28, 0.03, 2.36, 0.02, -2.25, 0.0, 2.39, -0.01, -2.39, 0.01, 2.33, 0.04, -2.33, -0.04, 2.34, -0.0, -2.35, 0.0, 2.34, -0.0, -2.34, 0.0, 2.34, 0.0, -2.34, -0.0, 2.34, 0.0, -2.34, -0.0, 2.34, 0.0, -2.35, -0.0, 2.32, -0.0, -2.32, -0.0, 2.31, 0.0, -2.33, -0.0, 2.19, -0.01, -2.25, -0.03, 2.34, 0.03, -2.24, -0.03, 2.39, -0.01, -2.39, 0.01, 2.33, 0.04, -2.33, -0.04, 2.34, -0.0, -2.34, 0.0, 2.34, -0.0, -2.34, 0.0, 2.34, 0.0, -2.34, -0.0, 2.34, 0.0, -2.34, -0.0, 2.34, 0.0, -2.34, -0.0, 2.32, 0.0, -2.32, -0.0, 2.33, 0.0, -2.33, -0.0, 2.19, 0.0, -2.25, 0.03, 2.27, 0.03, -2.29, -0.02], "structure": {"cell_A": [[0.0, 5.65, 0.0], [-11.985, 0.0, 0.0], [0.0, 0.0, 60.48]], "symbols": "Ga As Ga As Ga As Ga As Ga As Ga As Ga As Ga As Ga As Ga As Ga As Ga As Ga As Ga As Ga As Ga As Ga As Ga As Ga As Ga As Ga As Ga As Ga As Ga As Ga As Ga As Ga As Ga As Ga As Ga As Ga As Ga As Ga As Ga As Ga As Ga As Cr N Cr N Cr N Cr N Cr N Cr N Cr N Cr N Cr N Cr N Cr N Cr N Cr N Cr N Cr N Cr N Cr N Cr N Cr N Cr N Cr N Cr N Cr N Cr N Cr N Cr N Cr N Cr N Cr N Cr N Cr N Cr N Cr N Cr N Cr N Cr N Cr N Cr N Cr N Cr N Cr N Cr N Cr N Cr N Cr N Cr N Cr N Cr N Cr N Cr N Cr N Cr N Cr N Cr N Cr N Cr N Cr N Cr N Cr N Cr N Cr N Cr N Cr N Cr N Cr N Cr N Cr N Cr N Cr N Cr N Cr N Cr N Cr N Cr N Cr N Cr N Cr N Cr N Cr N Cr N Cr N Cr N Cr N Cr N Cr N Cr N Cr N Cr N", "substrate_atoms": 72, "positions_from_the_learned_potential_A": [[-6.0, 2.42, 7.75], [-8.0, 1.23, 7.09], [-7.99, 0.01, 9.24], [-6.0, 4.25, 9.34], [-5.99, 2.81, 11.34], [-7.99, 1.39, 11.3], [-7.99, 0.0, 13.32], [-5.99, 4.24, 13.32], [-5.99, 2.82, 15.32], [-7.99, 1.41, 15.32], [-7.99, 0.0, 17.31], [-5.99, 4.24, 17.31], [-5.99, 2.82, 19.31], [-7.99, 1.41, 19.31], [-7.99, 0.0, 21.31], [-5.99, 4.24, 21.31], [-5.99, 2.82, 23.31], [-7.99, 1.41, 23.31], [-7.99, 5.65, 25.29], [-6.0, 4.23, 25.32], [-5.98, 2.86, 27.36], [-7.99, 1.43, 27.3], [-7.99, 5.28, 28.9], [-5.96, 4.09, 29.5], [-2.0, 2.42, 7.75], [-4.0, 1.23, 7.09], [-4.0, 0.01, 9.24], [-2.0, 4.25, 9.34], [-2.0, 2.81, 11.34], [-4.0, 1.39, 11.3], [-3.99, 0.0, 13.32], [-2.0, 4.24, 13.32], [-2.0, 2.82, 15.32], [-3.99, 1.41, 15.32], [-3.99, 0.0, 17.31], [-2.0, 4.24, 17.31], [-2.0, 2.82, 19.31], [-3.99, 1.41, 19.31], [-3.99, 0.0, 21.31], [-2.0, 4.24, 21.31], [-2.0, 2.82, 23.31], [-3.99, 1.41, 23.31], [-3.99, 5.64, 25.28], [-2.0, 4.22, 25.33], [-2.0, 2.86, 27.38], [-3.99, 1.44, 27.28], [-3.98, 5.32, 28.89], [-2.0, 4.1, 29.52], [-9.99, 2.42, 7.75], [-0.01, 1.23, 7.09], [-0.0, 0.01, 9.24], [-9.99, 4.25, 9.34], [-9.99, 2.81, 11.34], [-0.0, 1.39, 11.3], [-11.98, 0.0, 13.32], [-9.99, 4.24, 13.32], [-9.99, 2.82, 15.32], [0.0, 1.41, 15.32], [0.0, 0.0, 17.31], [-9.99, 4.24, 17.31], [-9.99, 2.82, 19.31], [-11.98, 1.41, 19.31], [-11.98, 0.0, 21.31], [-9.99, 4.24, 21.31], [-9.99, 2.82, 23.31], [0.0, 1.41, 23.31], [-0.0, 5.64, 25.28], [-9.99, 4.23, 25.31], [-10.0, 2.86, 27.36], [-0.01, 1.44, 27.28], [-0.02, 5.32, 28.89], [-10.03, 4.09, 29.5], [-2.02, 1.94, 53.39], [-0.53, 0.53, 53.39], [-2.02, 4.77, 53.39], [-0.53, 3.35, 53.39], [-0.53, 0.43, 51.3], [-2.02, 4.66, 51.3], [-0.53, 3.25, 51.3], [-2.02, 1.84, 51.3], [-2.02, 4.56, 49.21], [-0.53, 3.15, 49.21], [-2.02, 1.74, 49.21], [-0.53, 0.32, 49.21], [-0.53, 3.05, 47.12], [-2.02, 1.63, 47.12], [-0.53, 0.22, 47.12], [-2.02, 4.46, 47.12], [-2.02, 1.53, 45.03], [-0.53, 0.12, 45.03], [-2.02, 4.36, 45.03], [-0.53, 2.94, 45.03], [-0.53, 0.02, 42.94], [-2.02, 4.25, 42.94], [-0.53, 2.84, 42.94], [-2.02, 1.43, 42.94], [-2.02, 4.15, 40.85], [-0.53, 2.74, 40.85], [-2.02, 1.33, 40.85], [-0.53, 5.56, 40.85], [-0.53, 2.64, 38.76], [-2.02, 1.22, 38.76], [-0.53, 5.46, 38.76], [-2.02, 4.05, 38.76], [-2.02, 1.12, 36.67], [-0.53, 5.36, 36.67], [-2.02, 3.95, 36.67], [-0.53, 2.53, 36.67], [-0.53, 5.26, 34.57], [-2.02, 3.84, 34.57], [-0.53, 2.43, 34.57], [-2.02, 1.02, 34.57], [-11.01, 3.74, 32.48], [-0.53, 2.33, 32.48], [-11.01, 0.92, 32.48], [-0.53, 5.15, 32.48], [-5.02, 1.94, 53.39], [-3.52, 0.53, 53.39], [-5.02, 4.77, 53.39], [-3.52, 3.35, 53.39], [-3.52, 0.43, 51.3], [-5.02, 4.66, 51.3], [-3.52, 3.25, 51.3], [-5.02, 1.84, 51.3], [-5.02, 4.56, 49.21], [-3.52, 3.15, 49.21], [-5.02, 1.74, 49.21], [-3.52, 0.32, 49.21], [-3.52, 3.05, 47.12], [-5.02, 1.63, 47.12], [-3.52, 0.22, 47.12], [-5.02, 4.46, 47.12], [-5.02, 1.53, 45.03], [-3.52, 0.12, 45.03], [-5.02, 4.36, 45.03], [-3.52, 2.94, 45.03], [-3.52, 0.02, 42.94], [-5.02, 4.25, 42.94], [-3.52, 2.84, 42.94], [-5.02, 1.43, 42.94], [-5.02, 4.15, 40.85], [-3.52, 2.74, 40.85], [-5.02, 1.33, 40.85], [-3.52, 5.56, 40.85], [-3.52, 2.64, 38.76], [-5.02, 1.22, 38.76], [-3.52, 5.46, 38.76], [-5.02, 4.05, 38.76], [-5.02, 1.12, 36.67], [-3.52, 5.36, 36.67], [-5.02, 3.95, 36.67], [-3.52, 2.53, 36.67], [-3.52, 5.26, 34.57], [-5.02, 3.84, 34.57], [-3.52, 2.43, 34.57], [-5.02, 1.02, 34.57], [-2.02, 3.74, 32.48], [-3.52, 2.33, 32.48], [-2.02, 0.92, 32.48], [-3.52, 5.15, 32.48], [-8.02, 1.94, 53.39], [-6.52, 0.53, 53.39], [-8.02, 4.77, 53.39], [-6.52, 3.35, 53.39], [-6.52, 0.43, 51.3], [-8.02, 4.66, 51.3], [-6.52, 3.25, 51.3], [-8.02, 1.84, 51.3], [-8.02, 4.56, 49.21], [-6.52, 3.15, 49.21], [-8.02, 1.74, 49.21], [-6.52, 0.32, 49.21], [-6.52, 3.05, 47.12], [-8.02, 1.63, 47.12], [-6.52, 0.22, 47.12], [-8.02, 4.46, 47.12], [-8.02, 1.53, 45.03], [-6.52, 0.12, 45.03], [-8.02, 4.36, 45.03], [-6.52, 2.94, 45.03], [-6.52, 0.02, 42.94], [-8.02, 4.25, 42.94], [-6.52, 2.84, 42.94], [-8.02, 1.43, 42.94], [-8.02, 4.15, 40.85], [-6.52, 2.74, 40.85], [-8.02, 1.33, 40.85], [-6.52, 5.56, 40.85], [-6.52, 2.64, 38.76], [-8.02, 1.22, 38.76], [-6.52, 5.46, 38.76], [-8.02, 4.05, 38.76], [-8.02, 1.12, 36.67], [-6.52, 5.36, 36.67], [-8.02, 3.95, 36.67], [-6.52, 2.53, 36.67], [-6.52, 5.26, 34.57], [-8.02, 3.84, 34.57], [-6.52, 2.43, 34.57], [-8.02, 1.02, 34.57], [-5.02, 3.74, 32.48], [-6.52, 2.33, 32.48], [-5.02, 0.92, 32.48], [-6.52, 5.15, 32.48], [-11.01, 1.94, 53.39], [-9.51, 0.53, 53.39], [-11.01, 4.77, 53.39], [-9.51, 3.35, 53.39], [-9.51, 0.43, 51.3], [-11.01, 4.66, 51.3], [-9.51, 3.25, 51.3], [-11.01, 1.84, 51.3], [-11.01, 4.56, 49.21], [-9.51, 3.15, 49.21], [-11.01, 1.74, 49.21], [-9.51, 0.32, 49.21], [-9.51, 3.05, 47.12], [-11.01, 1.63, 47.12], [-9.51, 0.22, 47.12], [-11.01, 4.46, 47.12], [-11.01, 1.53, 45.03], [-9.51, 0.12, 45.03], [-11.01, 4.36, 45.03], [-9.51, 2.94, 45.03], [-9.51, 0.02, 42.94], [-11.01, 4.25, 42.94], [-9.51, 2.84, 42.94], [-11.01, 1.43, 42.94], [-11.01, 4.15, 40.85], [-9.51, 2.74, 40.85], [-11.01, 1.33, 40.85], [-9.51, 5.56, 40.85], [-9.51, 2.64, 38.76], [-11.01, 1.22, 38.76], [-9.51, 5.46, 38.76], [-11.01, 4.05, 38.76], [-11.01, 1.12, 36.67], [-9.51, 5.36, 36.67], [-11.01, 3.95, 36.67], [-9.51, 2.53, 36.67], [-9.51, 5.26, 34.57], [-11.01, 3.84, 34.57], [-9.51, 2.43, 34.57], [-11.01, 1.02, 34.57], [-8.02, 3.74, 32.48], [-9.51, 2.33, 32.48], [-8.02, 0.92, 32.48], [-9.51, 5.15, 32.48]], "relaxed_positions_A": [[-6.0, 2.42, 7.75], [-8.0, 1.23, 7.09], [-7.99, 0.01, 9.24], [-6.0, 4.25, 9.34], [-5.99, 2.81, 11.34], [-7.99, 1.39, 11.3], [-7.99, 0.0, 13.32], [-5.99, 4.24, 13.32], [-5.99, 2.82, 15.32], [-7.99, 1.41, 15.32], [-7.99, 0.0, 17.31], [-5.99, 4.24, 17.31], [-5.99, 2.82, 19.31], [-7.99, 1.41, 19.31], [-7.99, 0.0, 21.31], [-5.99, 4.24, 21.31], [-5.99, 2.82, 23.31], [-7.99, 1.41, 23.31], [-7.99, 5.66, 25.32], [-6.01, 4.22, 25.33], [-6.03, 2.83, 27.36], [-7.99, 1.37, 27.37], [-8.0, 5.7, 29.49], [-5.96, 4.14, 29.43], [-2.0, 2.42, 7.75], [-4.0, 1.23, 7.09], [-4.0, 0.01, 9.24], [-2.0, 4.25, 9.34], [-2.0, 2.81, 11.34], [-4.0, 1.39, 11.3], [-3.99, 0.0, 13.32], [-2.0, 4.24, 13.32], [-2.0, 2.82, 15.32], [-3.99, 1.41, 15.32], [-3.99, 0.0, 17.31], [-2.0, 4.24, 17.31], [-2.0, 2.82, 19.31], [-3.99, 1.41, 19.31], [-3.99, 0.0, 21.31], [-2.0, 4.24, 21.31], [-2.0, 2.82, 23.31], [-3.99, 1.41, 23.31], [-4.02, 5.62, 25.28], [-2.0, 4.24, 25.3], [-2.0, 2.79, 27.28], [-4.01, 1.44, 27.25], [-3.99, 5.36, 28.9], [-2.0, 4.11, 29.35], [-9.99, 2.42, 7.75], [-0.01, 1.23, 7.09], [-0.0, 0.01, 9.24], [-9.99, 4.25, 9.34], [-9.99, 2.81, 11.34], [-0.0, 1.39, 11.3], [-11.98, 0.0, 13.32], [-9.99, 4.24, 13.32], [-9.99, 2.82, 15.32], [0.0, 1.41, 15.32], [0.0, 0.0, 17.31], [-9.99, 4.24, 17.31], [-9.99, 2.82, 19.31], [-11.98, 1.41, 19.31], [-11.98, 0.0, 21.31], [-9.99, 4.24, 21.31], [-9.99, 2.82, 23.31], [0.0, 1.41, 23.31], [0.01, 5.62, 25.28], [-9.97, 4.22, 25.33], [-9.96, 2.83, 27.36], [0.01, 1.44, 27.25], [-0.01, 5.36, 28.9], [-10.03, 4.14, 29.43], [-2.01, 1.93, 52.83], [-0.52, 0.52, 52.83], [-2.01, 4.76, 52.83], [-0.52, 3.35, 52.83], [-0.52, 0.42, 50.74], [-2.01, 4.66, 50.74], [-0.52, 3.24, 50.74], [-2.01, 1.83, 50.74], [-2.01, 4.55, 48.65], [-0.52, 3.14, 48.65], [-2.01, 1.73, 48.65], [-0.52, 0.32, 48.65], [-0.52, 3.04, 46.56], [-2.01, 1.63, 46.56], [-0.52, 0.22, 46.56], [-2.01, 4.45, 46.56], [-2.01, 1.53, 44.47], [-0.52, 0.11, 44.47], [-2.01, 4.35, 44.47], [-0.52, 2.94, 44.47], [-0.52, 0.01, 42.37], [-2.01, 4.25, 42.37], [-0.52, 2.84, 42.37], [-2.01, 1.42, 42.37], [-2.01, 4.15, 40.28], [-0.52, 2.73, 40.28], [-2.01, 1.32, 40.28], [-0.52, 5.56, 40.28], [-0.52, 2.63, 38.19], [-2.01, 1.22, 38.19], [-0.52, 5.46, 38.19], [-2.01, 4.04, 38.19], [-2.01, 1.11, 36.12], [-0.52, 5.35, 36.12], [-2.01, 3.95, 36.1], [-0.52, 2.52, 36.13], [-0.51, 5.23, 34.01], [-2.01, 3.83, 34.02], [-0.52, 2.43, 34.01], [-2.01, 1.01, 33.99], [-10.94, 3.73, 31.9], [-0.5, 2.31, 31.97], [-10.99, 0.91, 32.05], [-0.49, 5.16, 31.98], [-5.01, 1.93, 52.83], [-3.51, 0.52, 52.83], [-5.01, 4.76, 52.83], [-3.51, 3.35, 52.83], [-3.51, 0.42, 50.74], [-5.01, 4.66, 50.74], [-3.51, 3.24, 50.74], [-5.01, 1.83, 50.74], [-5.01, 4.55, 48.65], [-3.51, 3.14, 48.65], [-5.01, 1.73, 48.65], [-3.51, 0.32, 48.65], [-3.51, 3.04, 46.56], [-5.01, 1.63, 46.56], [-3.51, 0.22, 46.56], [-5.01, 4.45, 46.56], [-5.01, 1.53, 44.47], [-3.51, 0.11, 44.47], [-5.01, 4.35, 44.47], [-3.51, 2.94, 44.47], [-3.51, 0.01, 42.37], [-5.01, 4.25, 42.37], [-3.51, 2.84, 42.37], [-5.01, 1.42, 42.37], [-5.01, 4.15, 40.28], [-3.51, 2.73, 40.28], [-5.01, 1.32, 40.28], [-3.51, 5.56, 40.28], [-3.51, 2.63, 38.19], [-5.01, 1.22, 38.19], [-3.51, 5.46, 38.19], [-5.01, 4.04, 38.19], [-5.01, 1.12, 36.13], [-3.51, 5.35, 36.12], [-5.01, 3.94, 36.11], [-3.51, 2.52, 36.13], [-3.51, 5.23, 34.01], [-5.01, 3.82, 34.04], [-3.51, 2.43, 34.01], [-5.0, 1.02, 34.02], [-2.01, 3.72, 31.9], [-3.53, 2.31, 31.97], [-2.01, 0.9, 32.02], [-3.53, 5.16, 31.97], [-8.01, 1.93, 52.83], [-6.51, 0.52, 52.83], [-8.01, 4.76, 52.83], [-6.51, 3.35, 52.83], [-6.51, 0.42, 50.74], [-8.01, 4.66, 50.74], [-6.51, 3.24, 50.74], [-8.01, 1.83, 50.74], [-8.01, 4.55, 48.65], [-6.51, 3.14, 48.65], [-8.01, 1.73, 48.65], [-6.51, 0.32, 48.65], [-6.51, 3.04, 46.56], [-8.01, 1.63, 46.56], [-6.51, 0.22, 46.56], [-8.01, 4.45, 46.56], [-8.01, 1.53, 44.47], [-6.51, 0.11, 44.47], [-8.01, 4.35, 44.47], [-6.51, 2.94, 44.47], [-6.51, 0.01, 42.37], [-8.01, 4.25, 42.37], [-6.51, 2.84, 42.37], [-8.01, 1.42, 42.37], [-8.01, 4.15, 40.28], [-6.51, 2.73, 40.28], [-8.01, 1.32, 40.28], [-6.51, 5.56, 40.28], [-6.51, 2.63, 38.19], [-8.01, 1.22, 38.19], [-6.51, 5.46, 38.19], [-8.01, 4.04, 38.19], [-8.01, 1.11, 36.13], [-6.5, 5.35, 36.16], [-8.01, 3.94, 36.13], [-6.5, 2.53, 36.15], [-6.52, 5.25, 34.06], [-8.01, 3.83, 34.05], [-6.5, 2.41, 34.04], [-8.01, 1.0, 34.08], [-5.07, 3.73, 31.9], [-6.53, 2.3, 32.04], [-5.02, 0.91, 32.05], [-6.52, 5.14, 32.1], [-11.0, 1.93, 52.83], [-9.5, 0.52, 52.83], [-11.0, 4.76, 52.83], [-9.5, 3.35, 52.83], [-9.5, 0.42, 50.74], [-11.0, 4.66, 50.74], [-9.5, 3.24, 50.74], [-11.0, 1.83, 50.74], [-11.0, 4.55, 48.65], [-9.5, 3.14, 48.65], [-11.0, 1.73, 48.65], [-9.5, 0.32, 48.65], [-9.5, 3.04, 46.56], [-11.0, 1.63, 46.56], [-9.5, 0.22, 46.56], [-11.0, 4.45, 46.56], [-11.0, 1.53, 44.47], [-9.5, 0.11, 44.47], [-11.0, 4.35, 44.47], [-9.5, 2.94, 44.47], [-9.5, 0.01, 42.37], [-11.0, 4.25, 42.37], [-9.5, 2.84, 42.37], [-11.0, 1.42, 42.37], [-11.0, 4.15, 40.28], [-9.5, 2.73, 40.28], [-11.0, 1.32, 40.28], [-9.5, 5.56, 40.28], [-9.5, 2.63, 38.19], [-11.0, 1.22, 38.19], [-9.5, 5.46, 38.19], [-11.0, 4.04, 38.19], [-11.01, 1.11, 36.13], [-9.51, 5.35, 36.16], [-11.01, 3.94, 36.11], [-9.51, 2.53, 36.15], [-9.5, 5.25, 34.07], [-11.0, 3.82, 34.04], [-9.51, 2.41, 34.04], [-11.01, 1.02, 34.02], [-8.01, 3.72, 32.06], [-9.48, 2.3, 32.04], [-8.0, 0.9, 31.97], [-9.49, 5.14, 32.1]], "largest_force_eV_per_A": 0.049}, "notes_on_the_results": {"warnings": ["The joined cell has next to no gap in r²SCAN, so the offsets depend on how the states there are filled."]}, "run_times": ["structure search with the learned potential PET-MAD and D3 (248 atoms): 244 s on 16 vCPUs (Intel Xeon).", "r²SCAN+rVV10 potentials and edges of a bulk crystal in our DFT code, 2 runs (2 to 4 atoms): 5 to 9 s each on 16 vCPUs (AMD EPYC, Intel Xeon).", "HSE06 band edges of a bulk crystal in our DFT code, 2 runs (2 to 4 atoms): 11 to 26 s each on 16 vCPUs (Intel Xeon).", "r²SCAN+rVV10 relaxation of a slab in our DFT code, 2 runs (248 atoms): 2,867 to 4,183 s each on 60 vCPUs (AMD EPYC, Intel Xeon).", "r²SCAN+rVV10 single point of a slab in our DFT code (248 atoms): 360 s on 60 vCPUs (AMD EPYC).", "r²SCAN+rVV10 relaxation of a slab in our DFT code, 2 runs (72 to 176 atoms): 46 to 543 s each on 16 vCPUs (AMD EPYC).", "r²SCAN+rVV10 single point of a slab in our DFT code, 2 runs (72 to 176 atoms): 44 to 73 s each on 16 vCPUs (AMD EPYC)."]}